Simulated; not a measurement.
{"formula": "Mg3Zn3Al8", "space_group": "Immm", "property": "plasma frequency and Fermi velocity", "method": {"name": "r²SCAN", "program": "The DFT code and BoltzTraP2 26.3.1", "known_error": "In our tests on 28 metals, its plasma frequencies missed the measured ones by 13% in the median and were mostly too high, most of all in the magnets Fe and FeSn, at 1.7 and 2.6 times the measured."}, "notes": ["BoltzTraP2 interpolated the bands from 7480 irreducible k-points. The sums over the Fermi surface are at 300 K, without spin–orbit coupling. The plasma frequency is Drude's, unscreened. All electrons are taken to have one mean free path λ, which isn't calculated. Correlations that make electrons heavier are left out."], "structure": {"cell": {"a": 4.204, "b": 10.143, "c": 11.575}, "sites": [["Mg", "2a", 0, 0, 0], ["Mg", "4i", 0, 0, 0.2867], ["Zn", "2d", 0.5, 0, 0.5], ["Zn", "4h", 0, 0.1605, 0.5], ["Al", "8l", 0, 0.2914, 0.1469], ["Al", "8l", 0, 0.371, 0.3664]], "relaxed_in": "r²SCAN", "starting_structure": "a guess, made by putting other elements into a known structure and scaling its cell"}, "values": {"plasma_frequency_eV": 6.4, "rms_fermi_velocity_1e5_m_per_s": 9.51, "resistivity_times_mean_free_path_1e-16_ohm_m2": 12.1, "lowest_plasma_frequency_eV": 5.76, "highest_plasma_frequency_eV": 6.91, "resistivity_times_mean_free_path_along_best_axis_1e-16_ohm_m2": 10.4, "resistivity_times_mean_free_path_along_worst_axis_1e-16_ohm_m2": 14.9}, "ground_state": {"method": "r²SCAN", "program": "dft", "energy_above_hull_meV_per_atom": 102, "magnetic_order": "none"}, "notes_on_the_results": {"notes": ["The plasma frequency is 6.91 eV along a, 6.49 along b and 5.76 along c, with a root mean square of 6.40. On their own k-mesh, these sums have 0.31 states per eV and atom at the Fermi level.", "The resistivity times λ is 10.4 × 10⁻¹⁶ Ω m² along a, 11.7 along b and 14.9 along c, with a harmonic mean of 12.1."]}, "run_times": {"this_property": ["r²SCAN single point with band energies, 15 runs (14 atoms, 192 k-points): from 9 s (bands at 60 k-points) to 39 s (bands at 1,870 k-points) on 16 vCPUs (AMD EPYC), summing to 5.3 min.", "BoltzTraP2, band interpolation and Boltzmann transport, 5 runs (14 atoms, 9 bands): from 11 s (60 irreducible k-points) to 56 s (2,615 irreducible k-points) on 4 vCPUs (AMD EPYC), summing to 2.1 min.", "BoltzTraP2, band interpolation and Boltzmann transport (14 atoms, 9 bands, 7,480 irreducible k-points): 3.1 min on 32 vCPUs (AMD EPYC).", "Together these used 3.2 vCPU-hours."]}}